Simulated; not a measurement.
{"formula": "PbHg4F10", "space_group": "I4/m", "property": "effective masses", "method": {"name": "r²SCAN without spin–orbit coupling or phonons, as the bare bands' conductivity masses, averaged over each edge's carriers at 300 K", "program": "The DFT code and BoltzTraP2 26.3.1", "known_error": "We have no test on bands as narrow as its holes', whose masses depend strongly on the functional, and whose real carriers often hop as small polarons, while in our tests the electrons' masses of 12 semiconductors were 8% off HSE06's."}, "notes": ["A carrier's mass is the harmonic mean over directions.", "The distance to the next band is the least at one k-point, among the states within 0.1 eV of the edge.", "Spin–orbit coupling on its heavy atoms can change the masses markedly.", "Coordinates of k are in the reciprocal axes of the conventional cell.", "The remaining notes are on the crystal's structure and ground state.", "Without spin–orbit coupling, the gap in r²SCAN of a halide of Tl or Pb is typically about 10% too narrow."], "structure": {"cell": {"a": 8.876, "c": 5.615}, "sites": [["Pb", "2a", 0, 0, 0], ["Hg", "8h", 0.1974, 0.401, 0], ["F", "4d", 0, 0.5, 0.25], ["F", "16i", 0.1017, 0.2058, 0.2561]], "relaxed_in": "r²SCAN", "starting_structure": "a guess, made by putting other elements into another crystal's structure, and relaxing or resizing it with learned potentials"}, "values": {"electron_mass_mₑ": 1.4, "electron_masses_by_direction_mₑ": {"in the ab plane": 1.6, "along c": 1.1}, "electron_density_of_states_mass_mₑ": 1.5, "effective_density_of_conduction_states_at_300_K_per_cm3": 4.6e+19, "conduction_bottom_at": "Γ", "distance_to_the_next_conduction_band_eV": 2.01, "hole_mass_mₑ": 4.2, "hole_masses_by_direction_mₑ": {"in the ab plane": 10, "along c": 1.9}, "hole_density_of_states_mass_mₑ": 10, "effective_density_of_valence_states_at_300_K_per_cm3": 8.3e+20, "valence_top_at": "zone-boundary point k = (0.5, 0.5, 0.5)", "distance_to_the_next_valence_band_eV": 0.95}, "ground_state": {"method": "r²SCAN", "program": "dft", "energy_above_hull_meV_per_atom": 0, "magnetic_order": "none"}, "run_times": {"this_property": ["r²SCAN single point with band energies (15 atoms, 45 k-points, bands at 42 k-points): 11 s on 4 vCPUs (Intel Xeon).", "r²SCAN single point with band energies, 4 runs (15 atoms, 45 k-points): from 7 s to 11 s (both of those: bands at 320 k-points) on 16 vCPUs, summing to 38 s.", "BoltzTraP2, band interpolation and Boltzmann transport (15 atoms, 2 bands, 539 irreducible k-points): 3 s on 4 vCPUs (AMD EPYC).", "Together these used 11 vCPU-minutes."]}}